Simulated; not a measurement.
{"formula": "La3YAl8", "space_group": "R3m", "property": "plasma frequency and Fermi velocity", "method": {"name": "r²SCAN", "program": "The DFT code and BoltzTraP2 26.3.1", "known_error": "In our tests on 28 metals, its plasma frequencies missed the measured ones by 13% in the median and were mostly too high, most of all in the magnets Fe and FeSn, at 1.7 and 2.6 times the measured."}, "notes": ["BoltzTraP2 interpolated the bands from 1513 irreducible k-points. The sums over the Fermi surface are at 300 K, without spin–orbit coupling. The plasma frequency is Drude's, unscreened. All electrons are taken to have one mean free path λ, which isn't calculated. Correlations that make electrons heavier are left out."], "values": {"plasma_frequency_eV": 3.0, "rms_fermi_velocity_1e5_m_per_s": 3.23, "resistivity_times_mean_free_path_1e-16_ohm_m2": 19.9, "lowest_plasma_frequency_eV": 2.91, "highest_plasma_frequency_eV": 3.04, "resistivity_times_mean_free_path_along_best_axis_1e-16_ohm_m2": 19.3, "resistivity_times_mean_free_path_along_worst_axis_1e-16_ohm_m2": 21.2}, "structure": {"cell": {"a": 5.701, "c": 27.966}, "sites": [["La", "3a", 0, 0, 0], ["La", "3a", 0, 0, 0.1241], ["La", "3a", 0, 0, 0.4981], ["Y", "3a", 0, 0, 0.6239], ["Al", "3a", 0, 0, 0.3112], ["Al", "3a", 0, 0, 0.812], ["Al", "9b", 0.166, 0.834, 0.8964], ["Al", "9b", 0.1673, 0.8327, 0.3932]], "relaxed_in": "r²SCAN", "starting_structure": "a guess, made by putting other elements into a known structure and scaling its cell"}, "ground_state": {"method": "r²SCAN", "program": "dft", "energy_above_hull_meV_per_atom": 13, "magnetic_order": "none"}, "notes_on_the_results": {"notes": ["The plasma frequency is 3.04 eV in the ab plane and 2.91 along c, with a root mean square of 3.00. On their own k-mesh, these sums have 0.72 states per eV and atom at the Fermi level.", "The resistivity times λ is 19.3 × 10⁻¹⁶ Ω m² in the ab plane and 21.2 along c, with a harmonic mean of 19.9."]}, "run_times": {"this_property": ["r²SCAN single point with band energies (12 atoms, 196 k-points, bands at 35 k-points): 25 s on 4 vCPUs (Intel Xeon).", "r²SCAN single point with band energies, 8 runs (12 atoms, 196 k-points): from 9 s (bands at 98 k-points) to 60 s (bands at 663 k-points) on 16 vCPUs, summing to 3.5 min.", "BoltzTraP2, band interpolation and Boltzmann transport, 5 runs (12 atoms): from 3 s (7 bands, 35 irreducible k-points) to 14 s (8 bands, 1,513 irreducible k-points) on 4 vCPUs (AMD EPYC), summing to 32 s.", "Together these used 60 vCPU-minutes."]}}